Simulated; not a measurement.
{"formula": "PdPt2B", "space_group": "Cmcm", "property": "orbital make-up of the electronic states", "method": {"name": "r²SCAN, with Löwdin's projections of the states", "program": "our DFT code", "known_error": "In our tests on 61 crystals, our DFT code and VASP agreed within 0.05 eV on a centre and 1 point on a share nine times in ten, but another choice of orbitals often changes a share by 10 to 60% of itself, and typically moves a centre by 0.1 eV, or by 0.3 for an early metal's d and 0.7 for a metal's p."}, "notes": ["Our DFT code projects the states on free atoms' orbitals, made orthogonal by Löwdin's method, and our own script averages over energy, so counts and shares are approximate.", "A shell's centre is the mean energy of the middle 80% of its filled states, over all its element's atoms, and its marks are the means around their 10% and 90% points. Its count includes its share of the bonds, so a formally empty shell has one too.", "Energies are from the Fermi level, and states are counted down to −12 eV, or −17 for B 2p. A shell may have gaps between its marks, so its centre is a mean and needn't be a level. Weight in a distant band can pull a mark far out, and the centre too.", "Densities of states are of both spins, and are converged to about 5%, except beside narrow peaks and in dips. Those at the Fermi level are averaged over about 0.1 eV, so beside a steep edge they take in its tail.", "The rest of the states lies in shells that aren't named, such as most elements' outer s, or in no orbital, as between the atoms. Most metals' empty p shells aren't projected on, so their neighbours' counts and shares take in part of that weight.", "These states are calculated without spin–orbit coupling, which would split Pt 5d."], "caution": "The crystal's structure or ground state is in some doubt; see the notes after the results.", "values": {"filled_shells": {"Pd 4d": {"electrons_per_atom": 9.3, "centre_eV": -2.77, "lower_mark_eV": -5.2, "upper_mark_eV": -0.9}, "Pt 5d": {"electrons_per_atom": 8.9, "centre_eV": -3.79, "lower_mark_eV": -6.6, "upper_mark_eV": -1.2}, "B 2p": {"electrons_per_atom": 2.4, "centre_eV": -5.64, "lower_mark_eV": -7.6, "upper_mark_eV": -1.9}}, "states_at_the_fermi_level_per_eV_per_atom": 0.42, "mean_states_per_eV_per_atom_in_ranges_from_the_fermi_level": {"−1.5 to 0 eV": 0.83, "−0.3 to 0 eV": 0.51, "0 to 0.3 eV": 0.37, "0 to 1.5 eV": 0.32}, "shares_at_the_fermi_level_percent": {"Pt 5d": 46, "Pd 4d": 28, "B 2p": 9, "the rest": 17}, "states_at_the_fermi_level_per_eV_per_atom_of_its_element": {"Pd 4d": 0.46, "Pt 5d": 0.39, "B 2p": 0.15}}, "structure": {"cell": {"a": 3.36, "b": 11.625, "c": 5.477}, "sites": [["Pd", "4c", 0, 0.002, 0.25], ["Pt", "8f", 0, 0.3452, -0.0016], ["B", "4c", 0, 0.8069, 0.25]], "relaxed_in": "r²SCAN", "starting_structure": "a guess, made by putting other elements into another crystal's structure, and relaxing or resizing it with learned potentials"}, "ground_state": {"method": "r²SCAN", "program": "our DFT code", "energy_above_hull_meV_per_atom": 6, "magnetic_order": "none"}, "notes_on_the_results": {"notes": ["Within 1.5 eV of the Fermi level the density of states, per eV and atom and averaged over about 0.1 eV, is highest (1.31) at the lower end of that range. Within 1.5 eV of the Fermi level it is lowest (0.27) at +0.90 eV.", "The remaining notes are on the crystal's structure and ground state.", "Learned potentials relaxed some other structures of this formula and put them higher, and DFT didn't calculate them, so one may still be lower."]}, "run_times": {"this_property": ["Our DFT code, r²SCAN single point with density of states (8 atoms, 847 k-points, 4,800-point k-mesh for the density of states): 31 s on 16 vCPUs (AMD EPYC)."]}}